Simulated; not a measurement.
{"formula": "RhSBr", "space_group": "F-43m", "property": "effective masses", "method": {"name": "r²SCAN without spin–orbit coupling or phonons, as the bare bands' conductivity masses, averaged over each edge's carriers at 300 K", "program": "The DFT code and BoltzTraP2 26.3.1", "known_error": "We have no test on the edges of a gap that may lie between d levels, whose masses depend strongly on the functional."}, "notes": ["The distance to the next band is the least at one k-point, among the states within 0.1 eV of the edge.", "Spin–orbit coupling splits a degenerate valence top, and in our tests on nine cubic crystals made the holes' density-of-states mass 1.8 times lighter.", "The remaining notes are on the crystal's structure and ground state.", "In our tests on compounds of Rh, Ir, Pd, Pt or Au with oxygen or a halogen, the gap in r²SCAN was typically 30 to 50% narrower than HSE06's, which may itself be too wide."], "caution": "Some of these results are doubtful; see the notes after them.", "values": {"electron_mass_mₑ": 0.48, "electron_density_of_states_mass_mₑ": 0.97, "effective_density_of_conduction_states_at_300_K_per_cm3": 2.4e+19, "conduction_bottom_at": "X", "distance_to_the_next_conduction_band_eV": 0.59, "hole_mass_mₑ": 2.7, "hole_density_of_states_mass_mₑ": 10, "effective_density_of_valence_states_at_300_K_per_cm3": 8e+20, "valence_top_at": "X", "distance_to_the_next_valence_band_eV": 0.0}, "structure": {"cell": {"a": 10.32}, "sites": [["Rh", "16e", 0.1175, 0.1175, 0.1175], ["S", "16e", 0.8958, 0.8958, 0.8958], ["Br", "16e", 0.3718, 0.3718, 0.3718]], "relaxed_in": "r²SCAN", "starting_structure": "a guess, made by putting other elements into another crystal's structure, and relaxing or resizing it with learned potentials"}, "ground_state": {"method": "r²SCAN", "program": "dft", "energy_above_hull_meV_per_atom": 2, "magnetic_order": "none"}, "notes_on_the_results": {"notes": ["Two bands meet at the valence top, to within 5 meV.", "The gap of these bands, 1.13 eV, is well under HSE06's with spin–orbit coupling, 2.01, but HSE06 can overstate the gaps of such compounds, so either may be the nearer."]}, "run_times": {"this_property": ["r²SCAN single point with band energies, 2 runs (12 atoms, 4×4×4 k-mesh): 11 s (bands at 16 k-points) and 17 s (bands at 39 k-points) on 4 vCPUs (Intel Xeon).", "r²SCAN single point with band energies, 4 runs (12 atoms, 4×4×4 k-mesh): from 11 s (bands at 97 k-points) to 50 s (bands at 320 k-points) on 16 vCPUs (Intel Xeon), summing to 1.8 min.", "BoltzTraP2, band interpolation and Boltzmann transport (12 atoms, 7 bands, 204 irreducible k-points): 9 s on 4 vCPUs (Intel Xeon).", "Together these used 32 vCPU-minutes."]}}